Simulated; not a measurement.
{"material": "Fd-3m Lu₂Ti₂O₇(100) on Pca2₁ ZrO₂(100)", "family": "junctions of semiconductors and insulators", "design": {"substrate": "ZrO2 Pca2_1", "film": "Lu2Ti2O7", "fit": 1}, "method": "One abrupt interface between two stoichiometric slabs in vacuum, at 0 K, with the film strained to the substrate. Indices are on the axes of each space group's standard setting. Each crystal was relaxed beforehand in r²SCAN+rVV10 in VASP. The learned potential PET-MAD ranked its faces and endings, and with D3 chose the arrangement, and but for magnetic metals and some other magnets set the film's thinning and inner displacements and each slab's far face, which DFT holds as they are. r²SCAN+rVV10 in our DFT code (PAW, 480 eV, dipole correction) relaxed up to 6 Å on each side of the interface, and the same atoms of each slab alone, for up to three pairs of endings. The values are those of the pair with the highest work of separation less the cost of its two cuts, which is the potential's less what the bare slabs gain in DFT. Band edges are those of the unstrained bulk crystals in HSE06, plus any spin–orbit shift from r²SCAN in VASP, lined up by the atoms' potentials in each slab's middle, and followed to the interface along any field there.", "check_against_measurements": {"summary": "The valence offsets were compared with published measurements on 103 pairs, whatever face was measured, and the conduction offsets on 40, many of them derived from measured gaps. They were 0.91 and 0.93 eV off (root mean square). Half of the valence offsets were within 0.38 eV, but 19 missed by over 1 eV, and the worst by 3.9 eV. Sorted afterwards, those with a face that is said to be made neutral by a partly filled plane, or with a warning of a field, did no better than predicting no change, and those with a gap of over 6 eV were about 1.2 eV off. The work and the dipole are unchecked. About a fifth of the library was added after this comparison: most of its magnets, ordered alloys and semimetals, every crystal of over 24 atoms, and those with Pr, Nd or a noble gas.", "properties": {"valence offset": {"bar": "missed, with a mean error in a change of 0.92 eV, against a bar of 0.35 and 1.76 for predicting no change", "least_change_taken_as_resolved": "0.95 eV"}, "conduction offset": {"bar": "missed, with a mean error in a change of 0.70 eV, against a bar of 0.35 and 1.42 for predicting no change", "least_change_taken_as_resolved": "0.95 eV"}}}, "known_limit": "Where our DFT code holds a lanthanide's 4f shell in the core, it uses pslibrary's PAW files with an added f projector. That projector was set by agreement with VASP, so a repeat in VASP isn't wholly independent.", "warnings": ["The 4f electrons of Lu are held in the core, as for a trivalent atom, by pslibrary's PAW files with an added f projector that was set by agreement with VASP.", "Nothing tests how far the two crystals would react in time, or whether this interface could be grown. Other faces, endings or oxygen contents can give very different values."], "caution": "Some of these results are doubtful; see the notes after them.", "substrate": {"formula": "ZrO2", "space_group": "Pca2_1", "lattice_lengths_A": [5.272, 5.064, 5.085], "face": "(100)", "cells_in_the_ending": 1, "outer_planes_before_relaxing": "O, O at 0.5 Å, Zr at 1.1 Å, Zr at 1.4 Å (the cut goes through a plane of O₂, and leaves it partly filled, with O)", "on_the_relaxed_bare_face": "each element's outermost atom lies at a depth of 0.0 Å for O and 0.9 Å for Zr", "hse06_gap_eV": 5.5, "r2scan_rvv10_gap_without_spin_orbit_coupling_eV": 4.39, "spin_orbit_coupling_included": true, "bare_ionisation_energy_eV": 8.54, "bare_electron_affinity_eV": 3.04}, "film": {"formula": "Lu2Ti2O7", "space_group": "Fd-3m", "lattice_lengths_A": [9.937, 9.937, 9.937], "face": "(100)", "cells_in_the_ending": 1, "outer_planes_before_relaxing": "O₂, LuTi at 1.2 Å, O at 2.1 Å, O₃ at 2.5 Å (the cut goes through a plane of O₅, and leaves it partly filled, with O₂)", "on_the_relaxed_bare_face": "each element's outermost atom lies at a depth of 0.0 Å for O, 1.0 Å for Ti and 1.0 Å for Lu", "note": "The lattice lengths are the unstrained crystal's, and the bare levels the strained film's.", "hse06_gap_eV": 4.27, "r2scan_rvv10_gap_without_spin_orbit_coupling_eV": 3.05, "spin_orbit_coupling_included": true, "bare_ionisation_energy_eV": 9.04, "bare_electron_affinity_eV": 4.77}, "fit": "1 cell of Lu₂Ti₂O₇(100) on 2 of ZrO₂(100), with [01-1] along [011], in 51.5 Å² and 172 atoms; the film is strained by +2.4% and +1.9% in the plane and −1.2% along its normal", "values": {"valence_offset_eV": -0.68, "conduction_offset_eV": -1.91, "work_of_separation_J_per_m2": 2.05, "shortest_distance_across_A": 1.99, "interface_dipole_eV": -0.18, "alignment": "staggered (type II), with the lower conduction edge in Lu₂Ti₂O₇ and the higher valence edge in ZrO₂"}, "standard_errors": {}, "definitions": {"valence_offset_eV": "The film's valence edge less the substrate's.", "conduction_offset_eV": "The film's conduction edge less the substrate's.", "work_of_separation_J_per_m2": "The energy to part the interface into two relaxed slabs, with the film still strained.", "shortest_distance_across_A": "The shortest distance between an atom of the substrate and one of the film.", "interface_dipole_eV": "How far joining raises the film's levels against the substrate's, from where a common vacuum level puts them."}, "search": ["the learned potential PET-MAD, with D3's dispersion, relaxed 64 placings of 2 pairs of endings, and has a work of separation of 2.07 J/m² for this one", "ZrO₂ ends, before relaxing and in one cell of its face, in O, O at 0.5 Å, Zr at 1.1 Å, Zr at 1.4 Å (the cut goes through a plane of O₂, and leaves it partly filled, with O)", "Lu₂Ti₂O₇ ends, before relaxing and in one cell of its face, in O₂, LuTi at 1.2 Å, O at 2.1 Å, O₃ at 2.5 Å (the cut goes through a plane of O₅, and leaves it partly filled, with O₂)"], "other_endings": ["in the same DFT with Lu₂Ti₂O₇ ending in O, LuTi at 1.2 Å, O at 2.1 Å, O₄ at 2.5 Å (the cut goes through a plane of O₅, and leaves it partly filled, with O), which ranks 0.15 J/m² behind: valence offset +1.36 eV, conduction offset +0.13 eV, dipole +0.05 eV and work of separation 1.70 J/m², with a bare ionisation energy of 7.23 eV for Lu₂Ti₂O₇ and O–Zr nearest across (its joined cell's furthest atom, of O, moved 0.66 Å)"], "bonding": "shortest distance across 1.99 Å (Ti–O, the film's atom first); contacts within 1.17 times their covalent radii and 0.7 Å of both atoms' shortest: Ti–O 3.9 per nm² at 1.99–2.09 Å, O–Zr 7.8 per nm² at 2.16–2.28 Å, Lu–O 1.9 per nm² at 2.21 Å", "structure": {"cell_A": [[5.064, 5.085, 0.0], [-5.064, 5.085, 0.0], [0.0, 0.0, 53.76]], "symbols": "O O Zr Zr O O O O Zr Zr O O O O Zr Zr O O O O Zr Zr O O O O Zr Zr O O O O Zr Zr O O O O Zr Zr O O O O Zr Zr O O O O Zr Zr O O O O Zr Zr O O O O Zr Zr O O O O Zr Zr O O O O Zr Zr O O O O Zr Zr O O O O Lu Ti O O O O O Lu Lu Ti Ti O O O O O O O Lu Lu Ti Ti O O O O O O O Lu Lu Ti Ti O O O O O O O Lu Lu Ti Ti O O O O O O O Lu Lu Ti Ti O O O O O O O Lu Lu Ti Ti O O O O O O O Lu Lu Ti Ti O O O O O Lu Ti O O", "substrate_atoms": 84, "positions_from_the_learned_potential_A": [[0.03, 8.92, 6.91], [-2.56, 6.23, 7.09], [1.22, 2.55, 7.86], [-1.23, 5.04, 8.01], [2.74, 3.48, 8.71], [0.1, 1.27, 8.97], [0.11, 3.8, 9.51], [-2.3, 5.95, 9.84], [-1.21, 7.63, 10.46], [-3.87, 5.06, 10.74], [2.21, 3.31, 11.34], [-0.18, 6.35, 11.76], [-0.18, 8.89, 12.08], [-2.89, 5.79, 12.55], [1.18, 2.55, 13.08], [-1.18, 5.09, 13.41], [2.89, 3.25, 13.95], [0.19, 1.27, 14.47], [0.19, 3.81, 14.66], [-2.17, 5.79, 15.18], [-1.18, 7.64, 15.72], [-3.88, 5.09, 16.05], [2.17, 3.25, 16.58], [-0.19, 6.36, 17.11], [-0.19, 8.9, 17.29], [-2.89, 5.79, 17.82], [1.18, 2.55, 18.36], [-1.18, 5.09, 18.68], [2.89, 3.25, 19.22], [0.18, 1.26, 19.69], [0.18, 3.81, 20.04], [-2.19, 5.85, 20.38], [-1.18, 7.62, 20.99], [-3.87, 5.09, 21.23], [2.28, 3.36, 21.95], [-0.15, 6.37, 22.33], [-0.14, 8.92, 22.56], [-2.77, 5.92, 22.86], [1.29, 2.37, 23.76], [-1.25, 5.16, 23.9], [2.63, 3.67, 24.71], [-0.15, 1.46, 24.84], [0.03, 3.84, 6.91], [2.51, 6.23, 7.09], [1.22, 7.64, 7.86], [3.83, 5.04, 8.01], [-2.32, 3.48, 8.71], [0.1, 6.35, 8.97], [0.11, 8.89, 9.51], [2.77, 5.95, 9.84], [-1.21, 2.54, 10.46], [1.19, 5.06, 10.74], [-2.86, 3.31, 11.34], [-0.18, 1.26, 11.76], [-0.18, 3.8, 12.08], [2.17, 5.79, 12.55], [1.18, 7.64, 13.08], [3.88, 5.09, 13.41], [-2.17, 3.25, 13.95], [0.19, 6.36, 14.47], [0.19, 8.9, 14.66], [2.89, 5.79, 15.18], [-1.18, 2.55, 15.72], [1.18, 5.09, 16.05], [-2.89, 3.25, 16.58], [-0.19, 1.27, 17.11], [-0.19, 3.81, 17.29], [2.17, 5.79, 17.82], [1.18, 7.64, 18.36], [3.88, 5.09, 18.68], [-2.17, 3.25, 19.22], [0.2, 6.34, 19.72], [0.19, 8.88, 19.92], [2.88, 5.82, 20.48], [-1.19, 2.53, 21.04], [1.21, 5.07, 21.4], [-2.79, 3.36, 21.94], [-0.1, 1.27, 22.26], [-0.08, 3.82, 22.86], [2.24, 6.0, 23.18], [1.14, 7.67, 23.72], [3.94, 5.13, 23.87], [-2.42, 3.65, 24.72], [-0.04, 6.39, 24.97], [0.03, 3.99, 46.85], [2.32, 6.27, 46.84], [-1.03, 2.28, 45.94], [1.15, 5.14, 45.99], [0.1, 6.18, 44.81], [-2.12, 3.34, 44.57], [2.71, 5.37, 44.59], [0.94, 3.54, 44.63], [0.18, 1.03, 44.22], [-0.94, 4.73, 43.48], [1.57, 7.23, 43.49], [3.93, 4.96, 43.37], [1.34, 2.34, 43.38], [2.82, 3.47, 42.58], [0.28, 6.02, 42.15], [0.33, 8.95, 42.48], [0.2, 3.12, 42.2], [-2.63, 5.98, 42.47], [3.17, 6.1, 42.18], [-2.27, 3.49, 41.64], [-1.04, 7.32, 41.08], [1.5, 4.8, 40.95], [-0.99, 2.22, 40.86], [-3.51, 4.71, 41.12], [0.25, 0.97, 40.19], [2.78, 3.51, 39.78], [-2.3, 5.63, 39.77], [2.8, 6.49, 39.76], [0.67, 8.58, 39.79], [-0.18, 3.52, 39.79], [0.25, 6.06, 39.36], [4.04, 4.78, 38.55], [1.51, 2.24, 38.55], [-1.02, 4.78, 38.56], [1.51, 7.32, 38.55], [-2.28, 3.51, 37.74], [0.25, 0.97, 37.32], [0.26, 3.94, 37.34], [0.24, 8.17, 37.33], [2.35, 6.07, 37.31], [-1.86, 6.04, 37.31], [2.78, 3.51, 36.91], [-1.02, 2.24, 36.1], [-3.55, 4.79, 36.1], [-1.02, 7.33, 36.1], [1.5, 4.78, 36.1], [0.25, 6.05, 35.29], [-2.29, 3.51, 34.87], [2.77, 5.63, 34.86], [-2.27, 6.49, 34.86], [0.67, 3.5, 34.88], [-0.18, 8.61, 34.88], [0.25, 0.97, 34.46], [-1.02, 4.78, 33.64], [1.51, 7.32, 33.64], [4.04, 4.78, 33.65], [1.51, 2.24, 33.64], [2.78, 3.51, 32.83], [0.25, 6.05, 32.42], [0.26, 9.03, 32.43], [0.24, 3.08, 32.43], [-2.72, 6.07, 32.41], [3.2, 6.04, 32.4], [-2.28, 3.51, 32.0], [-1.06, 7.34, 31.26], [1.56, 4.83, 31.13], [-0.94, 2.2, 31.08], [-3.53, 4.76, 31.33], [0.26, 0.95, 30.59], [2.81, 3.49, 30.07], [-2.31, 5.69, 29.99], [2.85, 6.39, 29.73], [0.62, 8.62, 30.0], [-0.08, 3.43, 29.72], [0.29, 6.02, 29.59], [4.11, 4.68, 28.72], [1.61, 2.19, 28.72], [-1.15, 4.9, 28.83], [1.39, 7.47, 28.82], [-2.31, 3.53, 28.11], [0.45, 0.77, 27.72], [0.29, 7.96, 27.47], [-1.59, 6.0, 27.49], [2.76, 3.53, 27.39], [-3.42, 4.65, 26.44], [-1.35, 7.67, 26.03], [-2.58, 6.37, 25.29], [0.0, 8.91, 25.17]], "relaxed_positions_A": [[0.03, 8.92, 6.91], [-2.56, 6.23, 7.09], [1.22, 2.55, 7.86], [-1.23, 5.04, 8.01], [2.74, 3.48, 8.71], [0.1, 1.27, 8.97], [0.11, 3.8, 9.51], [-2.3, 5.95, 9.84], [-1.21, 7.63, 10.46], [-3.87, 5.06, 10.74], [2.21, 3.31, 11.34], [-0.18, 6.35, 11.76], [-0.18, 8.89, 12.08], [-2.89, 5.79, 12.55], [1.18, 2.55, 13.08], [-1.18, 5.09, 13.41], [2.89, 3.25, 13.95], [0.19, 1.27, 14.47], [0.19, 3.81, 14.66], [-2.17, 5.79, 15.18], [-1.18, 7.64, 15.72], [-3.88, 5.09, 16.05], [2.17, 3.25, 16.58], [-0.19, 6.36, 17.11], [-0.19, 8.9, 17.29], [-2.89, 5.79, 17.82], [1.18, 2.55, 18.36], [-1.18, 5.09, 18.68], [2.89, 3.25, 19.22], [0.18, 1.27, 19.69], [0.18, 3.81, 20.04], [-2.19, 5.85, 20.38], [-1.18, 7.63, 20.99], [-3.87, 5.09, 21.23], [2.29, 3.37, 21.96], [-0.16, 6.38, 22.33], [-0.14, 8.93, 22.56], [-2.79, 5.92, 22.86], [1.28, 2.38, 23.77], [-1.27, 5.16, 23.89], [2.64, 3.66, 24.73], [-0.19, 1.5, 24.83], [0.03, 3.84, 6.91], [2.51, 6.23, 7.09], [1.22, 7.64, 7.86], [3.83, 5.04, 8.01], [-2.32, 3.48, 8.71], [0.1, 6.35, 8.97], [0.11, 8.89, 9.51], [2.77, 5.95, 9.84], [-1.21, 2.54, 10.46], [1.19, 5.06, 10.74], [-2.86, 3.31, 11.34], [-0.18, 1.26, 11.76], [-0.18, 3.8, 12.08], [2.17, 5.79, 12.55], [1.18, 7.64, 13.08], [3.88, 5.09, 13.41], [-2.17, 3.25, 13.95], [0.19, 6.36, 14.47], [0.19, 8.9, 14.66], [2.89, 5.79, 15.18], [-1.18, 2.55, 15.72], [1.18, 5.09, 16.05], [-2.89, 3.25, 16.58], [-0.19, 1.27, 17.11], [-0.19, 3.81, 17.29], [2.17, 5.79, 17.82], [1.18, 7.64, 18.36], [3.88, 5.09, 18.68], [-2.17, 3.25, 19.22], [0.2, 6.34, 19.72], [0.19, 8.88, 19.92], [2.88, 5.82, 20.49], [-1.19, 2.54, 21.03], [1.21, 5.08, 21.41], [-2.78, 3.37, 21.95], [-0.1, 1.28, 22.27], [-0.07, 3.84, 22.87], [2.22, 6.0, 23.2], [1.14, 7.69, 23.72], [3.93, 5.14, 23.87], [-2.42, 3.65, 24.74], [-0.06, 6.41, 24.96], [0.04, 3.97, 46.82], [2.34, 6.25, 46.8], [-1.02, 2.27, 45.91], [1.17, 5.13, 45.95], [0.11, 6.17, 44.78], [-2.11, 3.33, 44.54], [2.73, 5.35, 44.56], [0.95, 3.53, 44.6], [0.19, 1.02, 44.19], [-0.93, 4.72, 43.44], [1.58, 7.21, 43.45], [3.95, 4.95, 43.34], [1.35, 2.33, 43.35], [2.83, 3.46, 42.54], [0.29, 6.01, 42.11], [0.34, 8.94, 42.45], [0.22, 3.1, 42.17], [-2.62, 5.96, 42.44], [3.19, 6.09, 42.15], [-2.25, 3.48, 41.61], [-1.03, 7.31, 41.05], [1.51, 4.79, 40.92], [-0.98, 2.2, 40.83], [-3.49, 4.69, 41.09], [0.26, 0.95, 40.16], [2.79, 3.5, 39.75], [-2.28, 5.61, 39.73], [2.81, 6.47, 39.73], [0.68, 8.57, 39.76], [-0.17, 3.51, 39.75], [0.26, 6.04, 39.33], [4.06, 4.77, 38.52], [1.53, 2.22, 38.52], [-1.01, 4.77, 38.52], [1.52, 7.31, 38.51], [-2.27, 3.5, 37.7], [0.26, 0.96, 37.29], [0.28, 3.93, 37.3], [0.25, 8.16, 37.3], [2.36, 6.05, 37.28], [-1.85, 6.03, 37.28], [2.79, 3.5, 36.88], [-1.01, 2.23, 36.07], [-3.54, 4.77, 36.06], [-1.01, 7.31, 36.06], [1.52, 4.77, 36.06], [0.26, 6.04, 35.25], [-2.27, 3.5, 34.84], [2.78, 5.61, 34.83], [-2.26, 6.47, 34.82], [0.68, 3.48, 34.85], [-0.17, 8.6, 34.85], [0.26, 0.96, 34.42], [-1.01, 4.77, 33.61], [1.53, 7.31, 33.61], [4.05, 4.77, 33.61], [1.52, 2.23, 33.61], [2.79, 3.5, 32.8], [0.26, 6.04, 32.38], [0.28, 9.01, 32.4], [0.25, 3.07, 32.39], [-2.7, 6.05, 32.37], [3.22, 6.03, 32.37], [-2.27, 3.5, 31.97], [-1.04, 7.34, 31.25], [1.58, 4.84, 31.09], [-0.93, 2.2, 31.04], [-3.52, 4.75, 31.28], [0.28, 0.93, 30.57], [2.82, 3.48, 30.07], [-2.3, 5.71, 29.97], [2.86, 6.34, 29.72], [0.61, 8.61, 29.97], [-0.05, 3.41, 29.71], [0.3, 6.01, 29.61], [4.14, 4.66, 28.74], [1.64, 2.17, 28.73], [-1.13, 4.9, 28.81], [1.4, 7.45, 28.8], [-2.32, 3.55, 28.14], [0.49, 0.73, 27.76], [0.32, 7.94, 27.45], [-1.56, 5.98, 27.47], [2.81, 3.49, 27.43], [-3.41, 4.63, 26.45], [-1.35, 7.67, 26.02], [-2.6, 6.36, 25.3], [0.02, 8.94, 25.18]], "largest_force_eV_per_A": 0.021}, "notes_on_the_results": {"warnings": ["ZrO₂'s bare levels, and so the dipole, are those of its partly filled plane, and may be far from a real surface's. So may the line-up, where the crystals hardly bond.", "In the slab of Lu₂Ti₂O₇, the elements' potentials have shifted from the bulk's by amounts that differ by 0.25 eV, and their mean places its edges.", "Lu₂Ti₂O₇'s bare levels, and so the dipole, are those of its partly filled plane, and may be far from a real surface's. So may the line-up, where the crystals hardly bond.", "Alone, the slab of Lu₂Ti₂O₇ has rearranged, moving an atom of O by 1.5 Å. Its bare levels are that slab's, and the work is measured against it."]}, "run_times": ["structure search with the learned potential PET-MAD and D3 (172 atoms): 756 s on 16 vCPUs (AMD EPYC).", "r²SCAN+rVV10 potentials and edges of a bulk crystal in our DFT code (12 atoms): 8 s on 16 vCPUs (Intel Xeon).", "HSE06 band edges of a bulk crystal in our DFT code (12 atoms): 8 s on 16 vCPUs (AMD EPYC).", "r²SCAN+rVV10 potentials and edges of a bulk crystal in our DFT code (22 atoms): 30 s on 16 vCPUs (AMD EPYC).", "HSE06 band edges of a bulk crystal in our DFT code (22 atoms): 35 s on 60 vCPUs (AMD EPYC).", "r²SCAN+rVV10 relaxation of a slab in our DFT code, 4 runs (88 to 172 atoms): 402 to 3,423 s each on 16 vCPUs (Intel Xeon).", "r²SCAN+rVV10 single point of a slab in our DFT code, 4 runs (88 to 172 atoms): 264 to 5,640 s each on 16 vCPUs (Intel Xeon).", "r²SCAN+rVV10 relaxation of a slab in our DFT code (84 atoms): 61 s on 16 vCPUs (Intel Xeon).", "r²SCAN+rVV10 single point of a slab in our DFT code (84 atoms): 81 s on 16 vCPUs (Intel Xeon)."]}